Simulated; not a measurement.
{"series": "Crystals of Cl and Ti", "what_changes": "the composition, and with it the structure", "about": "These values are gathered from the members' own records, and the series may have further members that aren't given here. A pair of members is compared in the methods that have both. The methods disagree on it if two put it in opposite orders, each by more than any stated margin, and it's otherwise too close to tell if one is within that margin. Signs are counted likewise. A percentage is null where the mean size is within the margin. Agreement between methods doesn't show that they're right.", "quantities": [{"quantity": "the static energy of formation from the elements, in eV an atom", "methods_and_checks": ["Plane-wave PAW DFT, with no Hubbard U or spin–orbit coupling. rev-vdW-DF2 made the structures, and the other functionals are single points on those. Each energy had a search for lower electronic states, and is extrapolated to no smearing. optB88-vdW is close kin to rev-vdW-DF2, so their agreement shows little, and RPBE has no dispersion, which leaves layered and molecular crystals strained or unbound. Cl is counted from the free molecule. This sort of solid hasn't been checked against measurements here."], "members": [{"member": "TiCl4 in P2_1/c (14)", "rev-vdW-DF2": -1.747, "r²SCAN+rVV10": -1.888, "optB88-vdW": -1.828, "RPBE": -1.586}, {"member": "TiCl3 in P6_3/mcm (193)", "rev-vdW-DF2": -1.8, "r²SCAN+rVV10": -1.986, "optB88-vdW": -1.878, "RPBE": -1.544}, {"member": "Ti7Cl16 in Pnnm (58)", "rev-vdW-DF2": -1.742, "r²SCAN+rVV10": -1.935, "optB88-vdW": -1.823, "RPBE": -1.439}, {"member": "TiCl2 in R3m (160)", "rev-vdW-DF2": -1.728, "r²SCAN+rVV10": -1.874, "optB88-vdW": -1.789, "RPBE": -1.392}], "agreement": {"margin": 0.01, "all methods": {"on_each_member's_sign": {"agree": 4, "disagree": 0}, "on_each_pair's_order": {"agree": 4, "disagree": 2}}, "r²SCAN+rVV10 against rev-vdW-DF2": {"on_each_member's_sign": {"agree": 4, "disagree": 0}, "on_each_pair's_order": {"agree": 5, "disagree": 0, "too_close_to_tell": 1}, "mean_difference": -0.166, "mean_absolute_difference_as_percent_of_the_mean_size": 9.5, "mean_absolute_difference_in_changes_between_members_as_percent_of_their_mean_size": 88.7}, "optB88-vdW against rev-vdW-DF2": {"on_each_member's_sign": {"agree": 4, "disagree": 0}, "on_each_pair's_order": {"agree": 5, "disagree": 0, "too_close_to_tell": 1}, "mean_difference": -0.0752, "mean_absolute_difference_as_percent_of_the_mean_size": 4.3, "mean_absolute_difference_in_changes_between_members_as_percent_of_their_mean_size": 28.5}, "RPBE against rev-vdW-DF2": {"on_each_member's_sign": {"agree": 4, "disagree": 0}, "on_each_pair's_order": {"agree": 4, "disagree": 1, "too_close_to_tell": 1}, "mean_difference": 0.264, "mean_absolute_difference_as_percent_of_the_mean_size": 15.0, "mean_absolute_difference_in_changes_between_members_as_percent_of_their_mean_size": 258.8}}}]}